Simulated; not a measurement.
{"formula": "AgTi2(AsO4)3", "space_group": "R-3c", "property": "effective masses", "method": {"name": "r²SCAN without spin–orbit coupling or phonons, as the bare bands' conductivity masses, averaged over each edge's carriers at 300 K", "program": "The DFT code and BoltzTraP2 26.3.1"}, "notes": ["A carrier's mass is the harmonic mean over directions.", "The distance to the next band is the least at one k-point, among the states within 0.1 eV of the edge.", "Coordinates of k are in the reciprocal axes of the conventional cell.", "The remaining notes are on the crystal's structure and ground state.", "r²SCAN puts Cu's and Ag's filled d levels too high, so such a compound's gap is typically 0.8 to 1.5 eV too narrow, and can close."], "caution": "Some of these results are doubtful; see the notes after them.", "values": {"electron_mass_mₑ": 4.8, "electron_masses_by_direction_mₑ": {"in the ab plane": 6.0, "along c": 3.5}, "electron_density_of_states_mass_mₑ": 8.2, "effective_density_of_conduction_states_at_300_K_per_cm3": 5.9e+20, "conduction_bottom_at": "near k = (0.01, 0.19, 0.01)", "distance_to_the_next_conduction_band_eV": 0.06, "hole_mass_mₑ": 5.8, "hole_masses_by_direction_mₑ": {"in the ab plane": 12, "along c": 2.9}, "hole_density_of_states_mass_mₑ": 9.3, "effective_density_of_valence_states_at_300_K_per_cm3": 7.1e+20, "valence_top_at": "Γ", "distance_to_the_next_valence_band_eV": 0.0}, "structure": {"cell": {"a": 8.881, "c": 22.561}, "sites": [["Ag", "6b", 0, 0, 0], ["Ti", "12c", 0, 0, 0.1439], ["As", "18e", 0.2855, 0, 0.25], ["O", "36f", 0.0281, 0.1933, 0.1892], ["O", "36f", 0.0295, 0.1844, 0.9123]], "relaxed_in": "r²SCAN", "starting_structure": "a guess, made by putting other elements into another crystal's structure, and relaxing or resizing it with learned potentials"}, "ground_state": {"method": "r²SCAN", "program": "dft", "energy_above_hull_meV_per_atom": 0, "magnetic_order": "none"}, "notes_on_the_results": {"notes": ["The conduction band comes within 0.02 eV of its bottom at Γ too.", "Two bands meet at the valence top, to within 5 meV."], "on_the_method": {"known_error": "We have no test on bands as narrow as its electrons' and holes', whose masses depend strongly on the functional, and whose real carriers often hop as small polarons."}}, "run_times": {"this_property": ["r²SCAN single point with band energies, 6 runs (36 atoms, 25 k-points): from 10 s (bands at 15 k-points) to 1.7 min (bands at 320 k-points) on 16 vCPUs (AMD EPYC), summing to 5.2 min.", "r²SCAN single point with band energies (36 atoms, 25 k-points, bands at 1 k-point): 18 s on 4 vCPUs (AMD EPYC).", "BoltzTraP2, band interpolation and Boltzmann transport (36 atoms, 11 bands, 357 irreducible k-points): 11 s on 4 vCPUs (Intel Xeon).", "Together these used 85 vCPU-minutes."]}}